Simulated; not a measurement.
{"series": "Adsorption of compounds of B on hydroxylated monoclinic ZrO₂(-111), with 4.5 bridging OH per nm²", "what_changes": "the ligands", "about": "These values are gathered from the members' own records, and the series may have further members that aren't given here. A pair of members is compared in the methods that have both. The methods disagree on it if two put it in opposite orders, each by more than any stated margin, and it's otherwise too close to tell if one is within that margin. Signs are counted likewise. A percentage is null where the mean size is within the margin. Agreement between methods doesn't show that they're right.", "quantities": [{"quantity": "adsorption energy, in eV", "methods_and_checks": ["Plane-wave PAW DFT, with one adsorbate in a periodic slab's cell. A learned potential proposed the poses, r²SCAN+rVV10 relaxed the best, and the other functionals took its lowest structure, which they relaxed again on metals and left as it was elsewhere, so another form may be lower in them. Each value is for the lowest structure found in which the adsorbate stays whole, counted from the clean slab and the free adsorbate, and is negative for binding. A member that reacted in every start, or in effect in its lowest structure, is missing. Reactions weren't searched for and no barrier was calculated, so a member with no remark on a lower product may be only metastable too. Members can also differ in their cell, as each one's coverage shows, and unlike surfaces in their slab's thickness and in how fully they're ended."], "members": [{"member": "BH3", "note": "0.8 per nm²; B bonded to the surface's O at 1.49 Å, with 1 Zr–O bond of the slab opened; counted from the monomer, though its vapour can be largely dimers; its class is unchecked against measurements", "r²SCAN+rVV10": -2.23, "rev-vdW-DF2": -2.02, "RPBE-D3": -1.87, "HSE06-D3": -2.33, "ωB97M-V": -2.16}, {"member": "BF3", "note": "0.8 per nm²; B bonded to the surface's O at 1.43 Å, hydrogen-bonded, with 1 Zr–O bond of the slab opened; its class is unchecked against measurements", "r²SCAN+rVV10": -2.29, "rev-vdW-DF2": -1.9, "RPBE-D3": -1.52, "HSE06-D3": -2.19, "ωB97M-V": -2.32}, {"member": "BCl3", "note": "0.8 per nm²; B bonded to the surface's O at 1.40 Å, hydrogen-bonded, with 1 Zr–O bond of the slab opened; its class is unchecked against measurements", "r²SCAN+rVV10": -2.67, "rev-vdW-DF2": -2.3, "RPBE-D3": -2.0, "HSE06-D3": -2.87, "ωB97M-V": -2.8}, {"member": "BMe3", "note": "0.8 per nm²; B bonded to the surface's O at 1.58 Å, with 1 Zr–O bond of the slab opened; its class is unchecked against measurements", "r²SCAN+rVV10": -1.07, "rev-vdW-DF2": -0.81, "RPBE-D3": -0.72, "HSE06-D3": -1.18, "ωB97M-V": -1.17}], "agreement": {"margin": 0.05, "all methods": {"on_each_member's_sign": {"agree": 4, "disagree": 0}, "on_each_pair's_order": {"agree": 5, "disagree": 1}}, "rev-vdW-DF2 against r²SCAN+rVV10": {"on_each_member's_sign": {"agree": 4, "disagree": 0}, "on_each_pair's_order": {"agree": 5, "disagree": 1}, "mean_difference": 0.308, "mean_absolute_difference_as_percent_of_the_mean_size": 14.9, "mean_absolute_difference_in_changes_between_members_as_percent_of_their_mean_size": 13.4}, "RPBE-D3 against r²SCAN+rVV10": {"on_each_member's_sign": {"agree": 4, "disagree": 0}, "on_each_pair's_order": {"agree": 5, "disagree": 1}, "mean_difference": 0.537, "mean_absolute_difference_as_percent_of_the_mean_size": 26.0, "mean_absolute_difference_in_changes_between_members_as_percent_of_their_mean_size": 32.3}, "HSE06-D3 against r²SCAN+rVV10": {"on_each_member's_sign": {"agree": 4, "disagree": 0}, "on_each_pair's_order": {"agree": 5, "disagree": 1}, "mean_difference": -0.0775, "mean_absolute_difference_as_percent_of_the_mean_size": 6.2, "mean_absolute_difference_in_changes_between_members_as_percent_of_their_mean_size": 18.7}, "ωB97M-V against r²SCAN+rVV10": {"on_each_member's_sign": {"agree": 4, "disagree": 0}, "on_each_pair's_order": {"agree": 6, "disagree": 0}, "mean_difference": -0.0475, "mean_absolute_difference_as_percent_of_the_mean_size": 4.0, "mean_absolute_difference_in_changes_between_members_as_percent_of_their_mean_size": 13.8}}}]}